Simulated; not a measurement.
{"formula": "Ra3Si6O9N4", "space_group": "P3", "property": "Bader charges", "method": {"name": "r²SCAN, with Bader's analysis of the density", "program": "our DFT code", "known_error": "In our tests on over 100 crystals, our DFT code's and VASP's mean charges of an element differed by 0.01 e in the median, and by about 0.3 e at most, in perchlorates, where our DFT code's match a calculation with all the electrons."}, "notes": ["Sites are numbered by element in the order of the structure's list, and are given only where an element's atoms differ by 0.05 e or more.", "A Bader charge is not an oxidation state: in a salt it's usually smaller, and in an alloy it also counts how the atoms share the space.", "Our own script averages the atoms' charges, and gives any maximum of the density on a bond between two like atoms of a non-metal or metalloid to those atoms.", "The values leave out spin–orbit coupling.", "The remaining notes are on the crystal's structure and ground state.", "Nearly all the compounds of Ra from which the hull is built are copies of like elements' compounds, so a missing competing phase is likelier than usual.", "The gap in r²SCAN is typically 20 to 30% too narrow, by our tests."], "values": {"mean_charges_e": {"Ra": 1.68, "Si": 3.26, "O": -1.66, "N": -2.41}, "charges_of_unlike_sites_e": {"O1": -1.64, "O2": -1.7, "O3": -1.64}, "mean_basin_volumes_Å3": {"Ra": 28.4, "Si": 3.0, "O": 17.0, "N": 16.5}}, "structure": {"cell": {"a": 7.319, "c": 6.946}, "sites": [["Ra", "1a", 0, 0, 0], ["Ra", "1b", "1/3", "2/3", 0.127], ["Ra", "1c", "2/3", "1/3", 0.1969], ["Si", "3d", 0.0411, 0.789, 0.4914], ["Si", "3d", 0.453, 0.0765, 0.6964], ["O", "3d", 0.0143, 0.7272, 0.2681], ["O", "3d", 0.1178, 0.4079, 0.5536], ["O", "3d", 0.4001, 0.023, 0.9193], ["N", "1a", 0, 0, 0.5404], ["N", "3d", 0.4261, 0.2945, 0.6313]], "relaxed_in": "r²SCAN", "starting_structure": "a guess, made by putting other elements into another crystal's structure, with its cell estimated from like compounds, by learned potentials and a fit to DFT's volumes"}, "ground_state": {"method": "r²SCAN", "program": "our DFT code", "energy_above_hull_meV_per_atom": 0, "magnetic_order": "none"}, "run_times": {"this_property": ["Our DFT code, r²SCAN single point with Bader charges (22 atoms, 150 k-points): 23 s on 16 vCPUs (Intel Xeon)."]}}